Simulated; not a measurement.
{"reaction": "Pt(CH3)(NH2)(CO)2 + NH3 → Pt(NH2)2(CO)2 + CH4", "what": "Protolysis in the gas: the NH2 of NH3 takes the place of CH3 on Pt, and that leaves with its H.", "about": "One reaction of two uncharged molecules in the gas. The first is a precursor for atomic layer or chemical vapour deposition, a fragment of one or the product of its earlier exchanges, and the other a co-reactant, etchant, by-product or radical that it may meet. Such reactions run where doses overlap, and are only analogues of those on a surface. The reaction was listed by rule, so the same pair may react faster in another way, and its molecules may never have been made. Each is taken as a monomer, though some, such as BH3 and many of Al's, dimerise. Formulas show which atoms are joined, and no multiple bonds.", "method": {"program": "PySCF 2.15.1, in Gaussian basis sets with density fitting. Elements beyond Kr have scalar-relativistic core potentials, and lighter ones no relativity.", "search": "The learned potential OrbMol-v2 searched each molecule's shapes, conformers and spins. It sought the path from random guesses with the bonds half made, and by drawing the free molecules together, and followed each saddle down on both sides. Isomers of one complex are taken to interconvert freely.", "structures": "The lowest few forms of each molecule and the lowest path's saddles were relaxed in ωB97X-D3(BJ), in def2-TZVP with def2-SVP on C and H. So were that path's intermediates, and the reactants' complex and the deepest one where the potential binds them by over 34 kJ/mol, in one whole spin. That functional also gave the harmonic vibrations (by finite differences), the dipoles, the Mayer bond orders and the Hirshfeld charges, whose free atoms are spherical, spin-restricted Hartree–Fock ones.", "energies": "Single points on those structures in def2-TZVPD, with no counterpoise correction. ωB97M-V is the main method, and each molecule has the spin that is lowest in it. Open shells are unrestricted, and so is a singlet saddle, pair's complex or molecule with a partly filled d shell, where ωB97X-D3(BJ) finds that lower. Those states were tested for stability only in that functional, from which the others start. The d⁰ molecules of Cr, Ru and Os were tested too, unless a doubt says otherwise, but are taken as open shells only where all four functionals prefer that by 8 kJ/mol or more, since exact exchange favours it. Other singlet molecules are restricted and untested. r²SCAN has no exact exchange, and usually puts barriers too low. Spin–orbit coupling is left out, but for the levels of free O, OH and halogen atoms, which are from separate first-order PBE0 runs in our DFT code.", "CCSD(T)": "On restricted Hartree–Fock orbitals with a frozen core, in def2-TZVPP, plus MP2's change on going to def2-QZVPP. It isn't extrapolated to a complete basis. Transition metals' outer s and p shells, and the d shells of Ga to Br and In to I, are correlated in these valence bases with no counterpoise correction, which overbinds their saddles and complexes (by up to 26 kJ/mol, or 39%, in a few tests in MP2).", "thermal_terms": "Ideal gases at 1 bar, of rigid rotors with unscaled harmonic vibrations, each in one conformer. The entropy of modes under about 100 cm⁻¹ is damped by Grimme's formula. All the methods share these terms.", "rates": "Transition-state theory from the free reactants over each saddle, with Eckart's tunnelling. That is in series with their meeting, as hard spheres 5 Å across, and with the products' parting, by detailed balance with such a meeting (or for a single product, with its falling apart at kT/h). They're forward rates, in the limit of high pressure, with any complex in a steady state. An error of 10 kJ/mol changes one eightfold at 300 °C. The shared entropies' error can be tenfold too, and isn't in the spread."}, "known_errors": ["Against measurements on small molecules, ωB97M-V missed three of our five marks. Its reaction enthalpies are off by 7 kJ/mol on average (8%) in 27 cases with no transition metal, which passed, and by 20 (24%) in 14 with one, which missed. Its 16 rates of abstraction are off threefold on average, which passed. Its 12 other rates are off twentyfold, and their changes between like cases by 106%, which missed. The worst are its only two of transition metals: Ti(NMe2)4 with NH3 is ten million times too slow, for no known reason, and Fe(CO)4 with H2, which changes spin, 20,000 times too fast. Its 20 activation energies are off by 7 kJ/mol (42%), which missed. In that order CCSD(T), which lacks that Ti case, is off by 6%, 16%, elevenfold, eightfold and 21%. Four more cases have no calculated rate. Nearly all the rates are of silanes and germanes, and none is of Mo, W, Ru, Rh or Ir, nor of an exchange between centres, a silylation, an addition to an oxo or a transfer of O.", "In 47 random cases with a rate, most of them small, a separate search from other random starts gave one over ten times higher in 1 (2%), by 300,000 times, and over ten times lower in 2.", "DFT refines only the potential's lowest saddle for a stage, unless that fails. "], "molecules": {"Pt(CH3)(NH2)(CO)2": {"spin": "singlet", "reacting_bonds": ["Pt–C 2.08 Å, order 0.88"], "charges_e": ["Pt +0.30"], "dipole_D": 1.59, "symmetry_number": 1}, "NH3": {"spin": "singlet", "reacting_bonds": ["H–N 1.01 Å, order 1.00"], "dipole_D": 1.7, "symmetry_number": 3}, "Pt(NH2)2(CO)2": {"spin": "singlet", "reacting_bonds": ["Pt–N 2.00 Å, order 0.88"], "charges_e": ["Pt +0.35"], "dipole_D": 2.11, "symmetry_number": 2}, "CH4": {"spin": "singlet", "reacting_bonds": ["H–C 1.10 Å, order 1.00"], "dipole_D": 0.0, "symmetry_number": 12}}, "reaction_enthalpy_at_298_K_kJ_mol": {"ωB97M-V": 6.7, "PW6B95-D3(BJ)": 2.2, "PBE0-D3(BJ)": 4.0, "r²SCAN-D4": -5.1, "CCSD(T)": 5.4, "range": "11.8 kJ/mol, of values near zero", "signs": "differ"}, "of_which_zero_point_kJ_mol": 0.4, "reaction_entropy_at_298_K_J_mol_K": -19.9, "ωB97M-V_reaction_free_energy_at_1_bar_kJ_mol": {"100 °C": 13.9, "200 °C": 15.5, "300 °C": 17.1, "400 °C": 18.7}, "paths": [{"whole_spin": "singlet", "tries": 264, "path": "The lowest found. A lower one may exist.", "stages": [{"imaginary_mode_cm-1": "1459i", "enthalpy_over_the_free_reactants_at_298_K_kJ_mol": {"ωB97M-V": 211.7, "PW6B95-D3(BJ)": 208.3, "PBE0-D3(BJ)": 195.3, "r²SCAN-D4": 185.5, "CCSD(T)": 213.0, "range": "27.5 kJ/mol, 14% of their mean size", "signs": "agree"}, "of_which_zero_point_kJ_mol": -8.6, "entropy_at_298_K_J_mol_K": -147.1, "parting": ["Pt–C 2.71 Å, order 0.40", "H–N 1.19 Å, order 0.53"], "forming": ["Pt–N 2.13 Å, order 0.53", "H–C 1.57 Å, order 0.43"], "charge_on_the_first_reactants_atoms_e": -0.04, "structure_Å": "Pt 0.00 0.00 0.00; C 2.07 0.41 -1.70; H 1.31 0.11 -2.45; H 2.87 -0.35 -1.77; H 2.49 1.37 -2.06; C -0.54 1.83 -0.31; O -0.81 2.91 -0.50; C -1.60 -0.81 -0.53; O -2.57 -1.33 -0.83; N 0.74 -1.82 0.47; H 0.05 -2.56 0.54; H 1.37 -2.08 -0.29; N 1.77 0.65 1.00; H 2.08 -0.13 1.57; H 2.11 0.63 -0.15; H 1.80 1.52 1.52"}]}], "rates": {"°C": [100, 200, 300, 400], "log10_rate_constant_cm3_per_molecule_and_s": {"ωB97M-V": [-42.9, -36.9, -32.8, -29.9], "PW6B95-D3(BJ)": [-42.5, -36.5, -32.5, -29.6], "PBE0-D3(BJ)": [-40.7, -35.1, -31.3, -28.6], "r²SCAN-D4": [-39.3, -34.0, -30.4, -27.9], "CCSD(T)": [-43.1, -37.0, -32.9, -30.0], "range": [3.8, 3.0, 2.5, 2.1]}, "ωB97M-V_log10_chance_per_collision": [-33.7, -27.7, -23.7, -20.8], "ωB97M-V_limited_at_300_°C_by": "a saddle", "ωB97M-V_tunnelling_factor_at_the_highest_saddle": [6.5, 2.7, 1.9, 1.6]}, "run_times": ["search over shapes, conformers and spins, with the learned potential OrbMol-v2, 4 runs (4 to 12 atoms): 9 to 49 s each on 4 vCPUs (AMD EPYC, Intel Xeon).", "ωB97X-D3(BJ) relaxations and vibrations, and single points in four functionals, in PySCF, 2 runs (11 to 12 atoms): 447 to 448 s each on 8 vCPUs (AMD EPYC, Intel Xeon).", "ωB97X-D3(BJ) relaxations and vibrations, and single points in four functionals, in PySCF, 2 runs (4 to 5 atoms): 15 to 16 s each on 4 vCPUs (AMD EPYC).", "search for a reaction's path, with the learned potential OrbMol-v2, 3 runs (16 atoms): 473 to 661 s each on 16 vCPUs (AMD EPYC, Intel Xeon).", "ωB97X-D3(BJ) saddle search and vibrations, and single points in four functionals, in PySCF (16 atoms): 1,405 s on 8 vCPUs (AMD EPYC).", "CCSD(T) in a triple-zeta basis, and MP2 in that and a quadruple-zeta one, in PySCF (16 atoms): 2,122 s on 32 vCPUs (AMD EPYC).", "CCSD(T) in a triple-zeta basis, and MP2 in that and a quadruple-zeta one, in PySCF, 2 runs (11 to 12 atoms): 982 to 2,795 s each on 16 vCPUs (AMD EPYC, Intel Xeon).", "CCSD(T) in a triple-zeta basis, and MP2 in that and a quadruple-zeta one, in PySCF, 2 runs (4 to 5 atoms): 7 to 8 s each on 4 vCPUs (AMD EPYC)."]}